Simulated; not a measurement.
{"series": "Reactions of RhCl(PF3)2 in the gas: abstraction at Rh–Cl", "what_changes": "the other molecule", "about": "These values are gathered from the members' own records, and the series may have further members that aren't given here. A pair of members is compared in the methods that have both. The methods disagree on it if two put it in opposite orders, each by more than any stated margin, and it's otherwise too close to tell if one is within that margin. Signs are counted likewise. A percentage is null where the mean size is within the margin. Agreement between methods doesn't show that they're right.", "quantities": [{"quantity": "the reaction's enthalpy at 298 K, in kJ/mol", "methods_and_checks": ["Single points in def2-TZVPD in PySCF, on ωB97X-D3(BJ) structures (or in a few cases ωB97X-V's) that the learned potential OrbMol-v2 proposed, with harmonic thermal terms. Each is one reaction of free molecules in the gas, which was listed by rule, and the pair may react faster in another way. Against measurements on small molecules, ωB97M-V missed three of our five marks. Its reaction enthalpies are off by 7 kJ/mol on average (8%) in 27 cases with no transition metal, which passed, and by 20 (24%) in 14 with one, which missed. Its 16 rates of abstraction are off threefold on average, which passed. Its 12 other rates are off twentyfold, and their changes between like cases by 106%, which missed. The worst are its only two of transition metals: Ti(NMe2)4 with NH3 is ten million times too slow, for no known reason, and Fe(CO)4 with H2, which changes spin, 20,000 times too fast. Its 20 activation energies are off by 7 kJ/mol (42%), which missed. In that order CCSD(T), which lacks that Ti case, is off by 6%, 16%, elevenfold, eightfold and 21%. Four more cases have no calculated rate. Nearly all the rates are of silanes and germanes, and none is of Mo, W, Ru, Rh or Ir, nor of an exchange between centres, a silylation, an addition to an oxo or a transfer of O."], "members": [{"member": "RhCl(PF3)2 + CH3 → Rh(PF3)2 + CH3Cl", "ωB97M-V": -2.2, "PW6B95-D3(BJ)": -4.2, "PBE0-D3(BJ)": 2.5, "r²SCAN-D4": 37.7}, {"member": "RhCl(PF3)2 + H → Rh(PF3)2 + HCl", "note": "Its own record has doubts.", "ωB97M-V": -78.5, "PW6B95-D3(BJ)": -78.1, "PBE0-D3(BJ)": -69.5, "r²SCAN-D4": -53.3}, {"member": "RhCl(PF3)2 + SiCl3 → Rh(PF3)2 + SiCl4", "note": "Its own record has doubts.", "ωB97M-V": -111.5, "PW6B95-D3(BJ)": -99.5, "PBE0-D3(BJ)": -93.0, "r²SCAN-D4": -70.4}, {"member": "RhCl(PF3)2 + SiH3 → Rh(PF3)2 + SiH3Cl", "note": "Its own record has doubts.", "ωB97M-V": -108.9, "PW6B95-D3(BJ)": -104.1, "PBE0-D3(BJ)": -93.7, "r²SCAN-D4": -70.7}], "agreement": {"margin": 4.0, "all methods": {"on_each_member's_sign": {"agree": 3, "disagree": 1}, "on_each_pair's_order": {"agree": 5, "disagree": 0, "too_close_to_tell": 1}}, "PW6B95-D3(BJ) against ωB97M-V": {"on_each_member's_sign": {"agree": 3, "disagree": 0, "too_close_to_tell": 1}, "on_each_pair's_order": {"agree": 5, "disagree": 0, "too_close_to_tell": 1}, "mean_difference": 3.8, "mean_absolute_difference_as_percent_of_the_mean_size": 6.4, "mean_absolute_difference_in_changes_between_members_as_percent_of_their_mean_size": 13.0}, "PBE0-D3(BJ) against ωB97M-V": {"on_each_member's_sign": {"agree": 3, "disagree": 0, "too_close_to_tell": 1}, "on_each_pair's_order": {"agree": 5, "disagree": 0, "too_close_to_tell": 1}, "mean_difference": 11.9, "mean_absolute_difference_as_percent_of_the_mean_size": 15.7, "mean_absolute_difference_in_changes_between_members_as_percent_of_their_mean_size": 13.3}, "r²SCAN-D4 against ωB97M-V": {"on_each_member's_sign": {"agree": 3, "disagree": 0, "too_close_to_tell": 1}, "on_each_pair's_order": {"agree": 5, "disagree": 0, "too_close_to_tell": 1}, "mean_difference": 36.1, "mean_absolute_difference_as_percent_of_the_mean_size": 48.0, "mean_absolute_difference_in_changes_between_members_as_percent_of_their_mean_size": 13.8}}}, {"quantity": "the enthalpy of the fastest path's highest saddle over the free reactants at 298 K, in kJ/mol", "methods_and_checks": ["Single points in def2-TZVPD in PySCF, on ωB97X-D3(BJ) structures (or in a few cases ωB97X-V's) that the learned potential OrbMol-v2 proposed, with harmonic thermal terms. Each is one reaction of free molecules in the gas, which was listed by rule, and the pair may react faster in another way. Against measurements on small molecules, ωB97M-V missed three of our five marks. Its reaction enthalpies are off by 7 kJ/mol on average (8%) in 27 cases with no transition metal, which passed, and by 20 (24%) in 14 with one, which missed. Its 16 rates of abstraction are off threefold on average, which passed. Its 12 other rates are off twentyfold, and their changes between like cases by 106%, which missed. The worst are its only two of transition metals: Ti(NMe2)4 with NH3 is ten million times too slow, for no known reason, and Fe(CO)4 with H2, which changes spin, 20,000 times too fast. Its 20 activation energies are off by 7 kJ/mol (42%), which missed. In that order CCSD(T), which lacks that Ti case, is off by 6%, 16%, elevenfold, eightfold and 21%. Four more cases have no calculated rate. Nearly all the rates are of silanes and germanes, and none is of Mo, W, Ru, Rh or Ir, nor of an exchange between centres, a silylation, an addition to an oxo or a transfer of O."], "members": [{"member": "RhCl(PF3)2 + CH3 → Rh(PF3)2 + CH3Cl", "ωB97M-V": 22.1, "PW6B95-D3(BJ)": 13.5, "PBE0-D3(BJ)": 15.7, "r²SCAN-D4": 22.6}, {"member": "RhCl(PF3)2 + H → Rh(PF3)2 + HCl", "note": "Its own record has doubts.", "ωB97M-V": -125.7, "PW6B95-D3(BJ)": -125.9, "PBE0-D3(BJ)": -128.9, "r²SCAN-D4": -133.9}, {"member": "RhCl(PF3)2 + SiH3 → Rh(PF3)2 + SiH3Cl", "note": "Its own record has doubts.", "ωB97M-V": -157.3, "PW6B95-D3(BJ)": -157.0, "PBE0-D3(BJ)": -153.1, "r²SCAN-D4": -142.5}], "agreement": {"margin": 4.0, "all methods": {"on_each_member's_sign": {"agree": 3, "disagree": 0}, "on_each_pair's_order": {"agree": 3, "disagree": 0}}, "PW6B95-D3(BJ) against ωB97M-V": {"on_each_member's_sign": {"agree": 3, "disagree": 0}, "on_each_pair's_order": {"agree": 3, "disagree": 0}, "mean_difference": -2.83, "mean_absolute_difference_as_percent_of_the_mean_size": 3.0, "mean_absolute_difference_in_changes_between_members_as_percent_of_their_mean_size": 5.0}, "PBE0-D3(BJ) against ωB97M-V": {"on_each_member's_sign": {"agree": 3, "disagree": 0}, "on_each_pair's_order": {"agree": 3, "disagree": 0}, "mean_difference": -1.8, "mean_absolute_difference_as_percent_of_the_mean_size": 4.5, "mean_absolute_difference_in_changes_between_members_as_percent_of_their_mean_size": 5.9}, "r²SCAN-D4 against ωB97M-V": {"on_each_member's_sign": {"agree": 3, "disagree": 0}, "on_each_pair's_order": {"agree": 3, "disagree": 0}, "mean_difference": 2.37, "mean_absolute_difference_as_percent_of_the_mean_size": 7.7, "mean_absolute_difference_in_changes_between_members_as_percent_of_their_mean_size": 12.8}}}]}